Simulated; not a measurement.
{"material": "P6₃mc GaN(10-10) on R-3m B(01-12)", "family": "junctions of semiconductors and insulators", "design": {"substrate": "B", "film": "GaN", "fit": 1}, "method": "One abrupt interface between two stoichiometric slabs in vacuum, at 0 K, with the film strained to the substrate. Indices are on the axes of each space group's standard setting. Each crystal was relaxed beforehand in r²SCAN+rVV10 in VASP. The learned potential PET-MAD ranked its faces and endings, and with D3 chose the arrangement, and but for magnetic metals and some other magnets set the film's thinning and inner displacements and each slab's far face, which DFT holds as they are. r²SCAN+rVV10 in our DFT code (PAW, 480 eV, dipole correction) relaxed up to 6 Å on each side of the interface, and the same atoms of each slab alone, for up to three pairs of endings. The values are those of the pair with the highest work of separation less the cost of its two cuts, which is the potential's less what the bare slabs gain in DFT. Band edges are those of the unstrained bulk crystals in HSE06, plus any spin–orbit shift from r²SCAN in VASP, lined up by the atoms' potentials in each slab's middle, and followed to the interface along any field there.", "check_against_measurements": {"summary": "The valence offsets were compared with published measurements on 103 pairs, whatever face was measured, and the conduction offsets on 40, many of them derived from measured gaps. They were 0.91 and 0.93 eV off (root mean square). Half of the valence offsets were within 0.38 eV, but 19 missed by over 1 eV, and the worst by 3.9 eV. Sorted afterwards, those with a face that is said to be made neutral by a partly filled plane, or with a warning of a field, did no better than predicting no change, and those with a gap of over 6 eV were about 1.2 eV off. The work and the dipole are unchecked. About a fifth of the library was added after this comparison: most of its magnets, ordered alloys and semimetals, every crystal of over 24 atoms, and those with Pr, Nd or a noble gas.", "properties": {"valence offset": {"bar": "missed, with a mean error in a change of 0.92 eV, against a bar of 0.35 and 1.76 for predicting no change", "least_change_taken_as_resolved": "0.95 eV"}, "conduction offset": {"bar": "missed, with a mean error in a change of 0.70 eV, against a bar of 0.35 and 1.42 for predicting no change", "least_change_taken_as_resolved": "0.95 eV"}}}, "known_limit": "Our DFT code often warns that a k-mesh, which is shifted off Γ, lacks the crystal's symmetry. For 107 bulk crystals with that warning, the HSE06 gaps were within 0.1 eV of VASP's. Its effect on the slabs is untested.", "warnings": ["Nothing tests how far the two crystals would react in time, or whether this interface could be grown. Other faces, endings or oxygen contents can give very different values."], "substrate": {"formula": "B", "space_group": "R-3m", "lattice_lengths_A": [4.896, 4.896, 12.508], "face": "(01-12)", "cells_in_the_ending": 1, "outer_planes_before_relaxing": "B, B₂ at 0.4 Å, B₂ at 1.0 Å, B₂ at 1.6 Å", "hse06_gap_eV": 2.05, "r2scan_rvv10_gap_without_spin_orbit_coupling_eV": 1.59, "spin_orbit_coupling_included": false, "bare_ionisation_energy_eV": 5.43, "bare_electron_affinity_eV": 3.37}, "film": {"formula": "GaN", "space_group": "P6_3mc", "lattice_lengths_A": [3.182, 3.182, 5.183], "face": "(10-10)", "cells_in_the_ending": 1, "outer_planes_before_relaxing": "GaN, GaN at 0.9 Å, GaN at 2.8 Å", "on_the_relaxed_bare_face": "each element's outermost atom lies at a depth of 0.0 Å for N and 0.2 Å for Ga", "note": "The lattice lengths are the unstrained crystal's, and the bare levels the strained film's.", "hse06_gap_eV": 3.2, "r2scan_rvv10_gap_without_spin_orbit_coupling_eV": 2.32, "spin_orbit_coupling_included": true, "bare_ionisation_energy_eV": 6.48, "bare_electron_affinity_eV": 3.28}, "fit": "3 cells of GaN(10-10) on 2 of B(01-12), with [0001] along [01-1-1], in 49.3 Å² and 204 atoms; the film is strained by +2.6% and −2.8% in the plane and −0.1% along its normal", "values": {"valence_offset_eV": -1.8, "conduction_offset_eV": -0.66, "work_of_separation_J_per_m2": 2.85, "shortest_distance_across_A": 1.48, "interface_dipole_eV": -0.75, "alignment": "staggered (type II), with the lower conduction edge in GaN and the higher valence edge in B"}, "standard_errors": {}, "definitions": {"valence_offset_eV": "The film's valence edge less the substrate's.", "conduction_offset_eV": "The film's conduction edge less the substrate's.", "work_of_separation_J_per_m2": "The energy to part the interface into two relaxed slabs, with the film still strained.", "shortest_distance_across_A": "The shortest distance between an atom of the substrate and one of the film.", "interface_dipole_eV": "How far joining raises the film's levels against the substrate's, from where a common vacuum level puts them."}, "search": ["the learned potential PET-MAD, with D3's dispersion, relaxed 32 placings, and has a work of separation of 3.36 J/m² for this one", "B ends, before relaxing and in one cell of its face, in B, B₂ at 0.4 Å, B₂ at 1.0 Å, B₂ at 1.6 Å", "GaN ends, before relaxing and in one cell of its face, in GaN, GaN at 0.9 Å, GaN at 2.8 Å"], "other_endings": [], "bonding": "shortest distance across 1.48 Å (N–B, the film's atom first); contacts within 1.17 times their covalent radii and 0.7 Å of both atoms' shortest: N–B 8.1 per nm² at 1.48–1.59 Å, Ga–B 8.1 per nm² at 1.92–2.29 Å", "structure": {"cell_A": [[0.0, 5.037, 0.0], [-9.792, 0.0, 0.0], [0.0, 0.0, 50.4]], "symbols": "B B B B B B B B B B B B B B B B B B B B B B B B B B B B B B B B B B B B B B B B B B B B B B B B B B B B B B B B B B B B B B B B B B B B B B B B B B B B B B B B B B B B B B B B B B B B B B B B B B B B B B B B B B B B B B B B B B B B B B B B Ga N Ga N Ga N Ga N Ga N Ga N Ga N Ga N Ga N Ga N Ga N Ga N Ga N Ga N Ga N Ga N Ga N Ga N Ga N Ga N Ga N Ga N Ga N Ga N Ga N Ga N Ga N Ga N Ga N Ga N Ga N Ga N Ga N Ga N Ga N Ga N Ga N Ga N Ga N Ga N Ga N Ga N", "substrate_atoms": 120, "positions_from_the_learned_potential_A": [[-2.45, 2.43, 7.47], [-1.64, 3.79, 7.82], [-3.26, 3.79, 7.83], [-0.88, 2.33, 8.37], [-4.01, 2.33, 8.37], [-2.45, 1.38, 8.81], [-2.45, 4.8, 8.93], [-3.91, 3.83, 9.42], [-0.98, 3.83, 9.41], [-3.31, 2.27, 10.04], [-1.58, 2.27, 10.04], [-2.45, 3.78, 10.42], [-0.0, 4.81, 10.8], [-4.02, 1.28, 11.19], [-0.87, 1.28, 11.19], [-3.45, 4.74, 11.84], [-1.44, 4.74, 11.84], [-4.9, 3.77, 12.29], [-0.0, 2.11, 12.43], [-1.44, 1.14, 12.88], [-3.45, 1.14, 12.88], [-0.87, 4.61, 13.54], [-4.03, 4.61, 13.54], [-0.0, 1.1, 13.91], [-2.45, 2.11, 14.32], [-1.58, 3.64, 14.69], [-3.32, 3.64, 14.69], [-1.0, 2.08, 15.35], [-3.89, 2.08, 15.35], [-2.45, 1.11, 15.8], [-2.45, 4.49, 15.94], [-3.89, 3.52, 16.39], [-1.0, 3.52, 16.39], [-3.32, 1.95, 17.05], [-1.58, 1.95, 17.05], [-2.45, 3.48, 17.42], [-0.0, 4.49, 17.83], [-4.03, 0.98, 18.2], [-0.87, 0.98, 18.2], [-3.45, 4.46, 18.86], [-1.44, 4.46, 18.86], [-4.9, 3.49, 19.31], [-0.0, 1.83, 19.45], [-1.44, 0.85, 19.88], [-3.46, 0.86, 19.86], [-0.86, 4.3, 20.54], [-4.02, 4.34, 20.5], [-0.01, 0.78, 20.94], [-2.42, 1.79, 21.27], [-1.55, 3.28, 21.67], [-3.27, 3.34, 21.56], [-0.99, 1.7, 22.39], [-3.93, 1.8, 22.21], [-2.51, 0.81, 22.78], [-2.46, 4.22, 22.8], [-3.98, 3.32, 23.19], [-0.96, 3.18, 23.34], [-3.37, 1.87, 23.79], [-1.76, 1.7, 24.11], [-2.52, 3.25, 24.17], [-7.34, 2.43, 7.47], [-6.53, 3.79, 7.82], [-8.15, 3.79, 7.83], [-5.78, 2.33, 8.37], [-8.91, 2.33, 8.37], [-7.34, 1.38, 8.81], [-7.34, 4.8, 8.93], [-8.81, 3.83, 9.42], [-5.88, 3.83, 9.41], [-8.21, 2.27, 10.04], [-6.48, 2.27, 10.04], [-7.34, 3.78, 10.42], [-4.9, 4.81, 10.8], [-8.92, 1.28, 11.19], [-5.77, 1.28, 11.19], [-8.35, 4.74, 11.84], [-6.34, 4.74, 11.84], [-9.79, 3.77, 12.29], [-4.9, 2.11, 12.43], [-6.34, 1.14, 12.88], [-8.35, 1.14, 12.88], [-5.77, 4.61, 13.54], [-8.92, 4.61, 13.54], [-4.9, 1.1, 13.91], [-7.34, 2.11, 14.32], [-6.47, 3.64, 14.69], [-8.22, 3.64, 14.69], [-5.9, 2.08, 15.35], [-8.79, 2.08, 15.35], [-7.34, 1.11, 15.8], [-7.34, 4.49, 15.94], [-8.79, 3.52, 16.39], [-5.9, 3.52, 16.39], [-8.22, 1.95, 17.05], [-6.47, 1.95, 17.05], [-7.34, 3.48, 17.42], [-4.9, 4.49, 17.83], [-8.92, 0.98, 18.2], [-5.77, 0.98, 18.2], [-8.35, 4.46, 18.86], [-6.34, 4.46, 18.86], [-9.79, 3.49, 19.31], [-4.9, 1.83, 19.45], [-6.34, 0.86, 19.89], [-8.35, 0.86, 19.91], [-5.77, 4.32, 20.54], [-8.92, 4.31, 20.57], [-4.9, 0.8, 20.9], [-7.36, 1.82, 21.38], [-6.49, 3.35, 21.69], [-8.22, 3.35, 21.76], [-5.88, 1.78, 22.35], [-8.76, 1.77, 22.47], [-7.29, 0.82, 22.9], [-7.31, 4.22, 22.97], [-8.82, 3.27, 23.47], [-5.79, 3.29, 23.34], [-8.13, 1.71, 24.17], [-6.29, 1.72, 24.06], [-7.2, 3.21, 24.45], [-3.76, 1.91, 42.67], [-3.76, 3.7, 42.93], [-2.12, 4.26, 42.13], [-2.13, 1.15, 42.06], [-2.13, 1.77, 40.16], [-2.12, 3.7, 40.2], [-0.49, 4.26, 39.31], [-0.5, 1.16, 39.31], [-3.76, 1.75, 37.46], [-3.76, 3.69, 37.45], [-2.13, 4.27, 36.55], [-2.13, 1.17, 36.56], [-2.13, 1.75, 34.7], [-2.13, 3.69, 34.69], [-0.49, 4.27, 33.8], [-0.49, 1.17, 33.8], [-3.76, 1.75, 31.95], [-3.76, 3.69, 31.94], [-2.13, 4.27, 31.04], [-2.13, 1.17, 31.05], [-2.14, 1.76, 29.2], [-2.15, 3.7, 29.19], [-0.49, 4.29, 28.38], [-0.46, 1.17, 28.34], [-3.72, 1.8, 26.3], [-3.89, 3.72, 26.54], [-2.14, 4.28, 25.77], [-1.89, 1.12, 25.56], [-7.02, 1.91, 42.67], [-7.02, 3.7, 42.93], [-5.39, 4.26, 42.13], [-5.39, 1.15, 42.06], [-5.39, 1.77, 40.16], [-5.39, 3.7, 40.2], [-3.76, 4.26, 39.31], [-3.76, 1.16, 39.31], [-7.02, 1.75, 37.46], [-7.02, 3.69, 37.45], [-5.39, 4.27, 36.55], [-5.39, 1.17, 36.56], [-5.39, 1.75, 34.7], [-5.39, 3.69, 34.69], [-3.76, 4.27, 33.8], [-3.76, 1.17, 33.8], [-7.02, 1.75, 31.95], [-7.02, 3.69, 31.94], [-5.39, 4.27, 31.04], [-5.39, 1.17, 31.05], [-5.35, 1.75, 29.2], [-5.43, 3.68, 29.17], [-3.8, 4.3, 28.34], [-3.76, 1.19, 28.2], [-7.01, 1.68, 26.48], [-7.07, 3.6, 26.04], [-5.28, 4.3, 25.37], [-5.49, 1.16, 25.29], [-0.49, 1.91, 42.67], [-0.49, 3.7, 42.93], [-8.65, 4.26, 42.13], [-8.65, 1.15, 42.06], [-8.66, 1.77, 40.16], [-8.65, 3.7, 40.2], [-7.02, 4.26, 39.31], [-7.02, 1.16, 39.31], [-0.49, 1.75, 37.46], [-0.49, 3.69, 37.45], [-8.65, 4.27, 36.55], [-8.65, 1.17, 36.56], [-8.65, 1.75, 34.7], [-8.65, 3.69, 34.69], [-7.02, 4.27, 33.8], [-7.02, 1.17, 33.8], [-0.49, 1.75, 31.95], [-0.49, 3.69, 31.94], [-8.65, 4.27, 31.04], [-8.65, 1.17, 31.05], [-8.65, 1.75, 29.23], [-8.62, 3.67, 29.17], [-7.03, 4.28, 28.34], [-7.0, 1.15, 28.29], [-0.39, 1.78, 26.52], [-0.48, 3.69, 26.58], [-8.9, 4.32, 25.45], [-8.63, 1.15, 25.5]], "relaxed_positions_A": [[-2.45, 2.43, 7.47], [-1.64, 3.79, 7.82], [-3.26, 3.79, 7.83], [-0.88, 2.33, 8.37], [-4.01, 2.33, 8.37], [-2.45, 1.38, 8.81], [-2.45, 4.8, 8.93], [-3.91, 3.83, 9.42], [-0.98, 3.83, 9.41], [-3.31, 2.27, 10.04], [-1.58, 2.27, 10.04], [-2.45, 3.78, 10.42], [-0.0, 4.81, 10.8], [-4.02, 1.28, 11.19], [-0.87, 1.28, 11.19], [-3.45, 4.74, 11.84], [-1.44, 4.74, 11.84], [-4.9, 3.77, 12.29], [0.0, 2.11, 12.43], [-1.44, 1.14, 12.88], [-3.45, 1.14, 12.88], [-0.87, 4.61, 13.54], [-4.03, 4.61, 13.54], [0.0, 1.1, 13.91], [-2.45, 2.11, 14.32], [-1.58, 3.64, 14.69], [-3.32, 3.64, 14.69], [-1.0, 2.08, 15.35], [-3.89, 2.08, 15.35], [-2.45, 1.11, 15.8], [-2.45, 4.49, 15.94], [-3.89, 3.52, 16.39], [-1.0, 3.52, 16.39], [-3.32, 1.95, 17.05], [-1.58, 1.95, 17.05], [-2.45, 3.48, 17.42], [0.0, 4.49, 17.83], [-4.03, 0.98, 18.2], [-0.87, 0.98, 18.2], [-3.45, 4.46, 18.86], [-1.44, 4.46, 18.86], [-4.9, 3.49, 19.31], [0.0, 1.83, 19.45], [-1.45, 0.85, 19.88], [-3.45, 0.85, 19.88], [-0.87, 4.32, 20.53], [-4.03, 4.33, 20.53], [-0.02, 0.82, 20.93], [-2.46, 1.81, 21.3], [-1.58, 3.32, 21.63], [-3.31, 3.34, 21.63], [-1.0, 1.74, 22.32], [-3.91, 1.78, 22.33], [-2.5, 0.81, 22.79], [-2.45, 4.2, 22.84], [-3.91, 3.26, 23.29], [-0.98, 3.19, 23.29], [-3.33, 1.77, 24.03], [-1.63, 1.66, 24.03], [-2.42, 3.21, 24.22], [-7.34, 2.43, 7.47], [-6.53, 3.79, 7.82], [-8.15, 3.79, 7.83], [-5.78, 2.33, 8.37], [-8.91, 2.33, 8.37], [-7.34, 1.38, 8.81], [-7.34, 4.8, 8.93], [-8.81, 3.83, 9.42], [-5.88, 3.83, 9.41], [-8.21, 2.27, 10.04], [-6.48, 2.27, 10.04], [-7.34, 3.78, 10.42], [-4.9, 4.81, 10.8], [-8.92, 1.28, 11.19], [-5.77, 1.28, 11.19], [-8.35, 4.74, 11.84], [-6.34, 4.74, 11.84], [-9.79, 3.77, 12.29], [-4.9, 2.11, 12.43], [-6.34, 1.14, 12.88], [-8.35, 1.14, 12.88], [-5.77, 4.61, 13.54], [-8.92, 4.61, 13.54], [-4.9, 1.1, 13.91], [-7.34, 2.11, 14.32], [-6.47, 3.64, 14.69], [-8.22, 3.64, 14.69], [-5.9, 2.08, 15.35], [-8.79, 2.08, 15.35], [-7.34, 1.11, 15.8], [-7.34, 4.49, 15.94], [-8.79, 3.52, 16.39], [-5.9, 3.52, 16.39], [-8.22, 1.95, 17.05], [-6.47, 1.95, 17.05], [-7.34, 3.48, 17.42], [-4.9, 4.49, 17.83], [-8.92, 0.98, 18.2], [-5.77, 0.98, 18.2], [-8.35, 4.46, 18.86], [-6.34, 4.46, 18.86], [-9.79, 3.49, 19.31], [-4.9, 1.83, 19.45], [-6.34, 0.86, 19.91], [-8.35, 0.87, 19.92], [-5.77, 4.34, 20.57], [-8.92, 4.34, 20.58], [-4.89, 0.83, 20.92], [-7.35, 1.87, 21.45], [-6.46, 3.41, 21.78], [-8.21, 3.42, 21.8], [-5.87, 1.85, 22.43], [-8.78, 1.85, 22.51], [-7.31, 0.9, 22.95], [-7.31, 4.29, 23.05], [-8.79, 3.33, 23.51], [-5.81, 3.33, 23.44], [-8.16, 1.8, 24.23], [-6.35, 1.77, 24.14], [-7.28, 3.32, 24.6], [-3.86, 1.92, 42.65], [-3.86, 3.71, 42.9], [-2.23, 4.27, 42.1], [-2.23, 1.16, 42.04], [-2.23, 1.78, 40.13], [-2.23, 3.71, 40.17], [-0.6, 4.27, 39.29], [-0.6, 1.17, 39.28], [-3.86, 1.76, 37.43], [-3.86, 3.7, 37.42], [-2.23, 4.28, 36.52], [-2.23, 1.18, 36.53], [-2.23, 1.76, 34.68], [-2.23, 3.7, 34.67], [-0.6, 4.28, 33.77], [-0.6, 1.18, 33.78], [-3.86, 1.76, 31.92], [-3.86, 3.7, 31.92], [-2.23, 4.28, 31.02], [-2.23, 1.18, 31.02], [-2.25, 1.78, 29.13], [-2.25, 3.71, 29.18], [-0.58, 4.31, 28.35], [-0.57, 1.19, 28.31], [-3.97, 1.79, 26.09], [-3.99, 3.72, 26.56], [-2.31, 4.32, 25.79], [-1.26, 0.82, 25.19], [-7.13, 1.92, 42.65], [-7.12, 3.71, 42.9], [-5.49, 4.27, 42.1], [-5.49, 1.16, 42.04], [-5.49, 1.78, 40.13], [-5.49, 3.71, 40.17], [-3.86, 4.27, 39.29], [-3.86, 1.17, 39.28], [-7.13, 1.76, 37.43], [-7.12, 3.7, 37.42], [-5.49, 4.28, 36.52], [-5.49, 1.18, 36.53], [-5.49, 1.76, 34.68], [-5.49, 3.7, 34.67], [-3.86, 4.28, 33.77], [-3.86, 1.18, 33.78], [-7.13, 1.76, 31.92], [-7.12, 3.7, 31.92], [-5.49, 4.28, 31.02], [-5.49, 1.18, 31.02], [-5.45, 1.76, 29.16], [-5.56, 3.69, 29.16], [-3.91, 4.31, 28.33], [-3.87, 1.21, 28.14], [-7.09, 1.68, 26.57], [-7.05, 3.59, 26.15], [-5.36, 4.35, 25.44], [-5.73, 1.15, 25.37], [-0.6, 1.92, 42.65], [-0.6, 3.71, 42.9], [-8.76, 4.27, 42.1], [-8.76, 1.16, 42.04], [-8.76, 1.78, 40.13], [-8.76, 3.71, 40.17], [-7.12, 4.27, 39.29], [-7.13, 1.17, 39.28], [-0.6, 1.76, 37.43], [-0.6, 3.7, 37.42], [-8.76, 4.28, 36.52], [-8.76, 1.18, 36.53], [-8.76, 1.76, 34.68], [-8.76, 3.7, 34.67], [-7.13, 4.28, 33.77], [-7.13, 1.18, 33.78], [-0.6, 1.76, 31.92], [-0.6, 3.7, 31.92], [-8.76, 4.28, 31.02], [-8.76, 1.18, 31.02], [-8.75, 1.76, 29.21], [-8.72, 3.68, 29.17], [-7.15, 4.24, 28.16], [-7.11, 1.12, 28.35], [-0.38, 1.85, 26.49], [-0.57, 3.69, 26.58], [-9.54, 4.62, 25.11], [-8.58, 1.19, 25.53]], "largest_force_eV_per_A": 0.022}, "run_times": ["structure search with the learned potential PET-MAD and D3 (204 atoms): 521 s on 16 vCPUs (AMD EPYC).", "r²SCAN+rVV10 potentials and edges of a bulk crystal in our DFT code, 2 runs (4 to 12 atoms): 4 to 6 s each on 16 vCPUs (AMD EPYC, Intel Xeon).", "HSE06 band edges of a bulk crystal in our DFT code, 2 runs (4 to 12 atoms): 7 to 9 s each on 16 vCPUs (Intel Xeon).", "r²SCAN+rVV10 relaxation of a slab in our DFT code, 3 runs (84 to 204 atoms): 47 to 570 s each on 16 vCPUs (AMD EPYC).", "r²SCAN+rVV10 single point of a slab in our DFT code, 3 runs (84 to 204 atoms): 17 to 108 s each on 16 vCPUs (AMD EPYC)."]}